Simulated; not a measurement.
{"series": "Adsorption of InMe3 on hydroxylated HfO₂", "what_changes": "its form and face", "about": "These values are gathered from the members' own records, and the series may have further members that aren't given here. A pair of members is compared in the methods that have both. The methods disagree on it if two put it in opposite orders, each by more than any stated margin, and it's otherwise too close to tell if one is within that margin. Signs are counted likewise. A percentage is null where the mean size is within the margin. Agreement between methods doesn't show that they're right.", "quantities": [{"quantity": "adsorption energy, in eV", "methods_and_checks": ["Plane-wave PAW DFT, with one adsorbate in a periodic slab's cell. A learned potential proposed the poses, r²SCAN+rVV10 relaxed the best, and the other functionals took its lowest structure, which they relaxed again on metals and left as it was elsewhere, so another form may be lower in them. Each value is for the lowest structure found in which the adsorbate stays whole, counted from the clean slab and the free adsorbate, and is negative for binding. A member that reacted in every start, or in effect in its lowest structure, is missing. Reactions weren't searched for and no barrier was calculated, so a member with no remark on a lower product may be only metastable too. Members can also differ in their cell, as each one's coverage shows, and unlike surfaces in their slab's thickness and in how fully they're ended."], "members": [{"member": "hydroxylated monoclinic HfO₂(-111), with 2.3 terminal OH and 2.3 bridging OH per nm²", "note": "0.8 per nm²; C bonded to the surface's Hf at 2.41 Å; its class is unchecked against measurements", "r²SCAN+rVV10": -1.47, "rev-vdW-DF2": -0.96, "RPBE-D3": -0.81, "HSE06-D3": -1.41, "ωB97M-V": -1.43}, {"member": "hydroxylated monoclinic HfO₂(001), with 7.6 bridging OH per nm²", "note": "0.9 per nm²; In bonded to the surface's O at 2.29 Å; its class is unchecked against measurements", "r²SCAN+rVV10": -1.22, "rev-vdW-DF2": -0.9, "RPBE-D3": -0.87, "HSE06-D3": -1.28, "ωB97M-V": -1.24}, {"member": "amorphous HfO₂ with 6.7 OH per nm²", "note": "0.8 per nm²; In bonded to the surface's O at 2.35 Å; its class is unchecked against measurements", "r²SCAN+rVV10": -1.22, "rev-vdW-DF2": -0.93, "RPBE-D3": -0.98, "HSE06-D3": -1.34, "ωB97M-V": -1.24}], "agreement": {"margin": 0.05, "all methods": {"on_each_member's_sign": {"agree": 3, "disagree": 0}, "on_each_pair's_order": {"agree": 0, "disagree": 2, "too_close_to_tell": 1}}, "rev-vdW-DF2 against r²SCAN+rVV10": {"on_each_member's_sign": {"agree": 3, "disagree": 0}, "on_each_pair's_order": {"agree": 1, "disagree": 0, "too_close_to_tell": 2}, "mean_difference": 0.373, "mean_absolute_difference_as_percent_of_the_mean_size": 28.6, "mean_absolute_difference_in_changes_between_members_as_percent_of_their_mean_size": 88.0}, "RPBE-D3 against r²SCAN+rVV10": {"on_each_member's_sign": {"agree": 3, "disagree": 0}, "on_each_pair's_order": {"agree": 0, "disagree": 2, "too_close_to_tell": 1}, "mean_difference": 0.417, "mean_absolute_difference_as_percent_of_the_mean_size": 32.0, "mean_absolute_difference_in_changes_between_members_as_percent_of_their_mean_size": 168.0}, "HSE06-D3 against r²SCAN+rVV10": {"on_each_member's_sign": {"agree": 3, "disagree": 0}, "on_each_pair's_order": {"agree": 2, "disagree": 0, "too_close_to_tell": 1}, "mean_difference": -0.04, "mean_absolute_difference_as_percent_of_the_mean_size": 6.1, "mean_absolute_difference_in_changes_between_members_as_percent_of_their_mean_size": 72.0}, "ωB97M-V against r²SCAN+rVV10": {"on_each_member's_sign": {"agree": 3, "disagree": 0}, "on_each_pair's_order": {"agree": 2, "disagree": 0, "too_close_to_tell": 1}, "mean_difference": 0.0, "mean_absolute_difference_as_percent_of_the_mean_size": 2.0, "mean_absolute_difference_in_changes_between_members_as_percent_of_their_mean_size": 24.0}}}]}